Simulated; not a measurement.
{"capacitor": "A film of polar (Pca2₁) Hf₀.₅Zr₀.₅O₂ (001), 8 cation planes thick, at the polar bulk's lattice, between Re(0001) electrodes", "model": "It's a periodic stack at 0 K, which starts as one domain with abrupt, coherent interfaces, though the search may move their outermost anions. One slab of the electrode joins the film's top to the next image's bottom, which shorts the capacitor. The cell's area is 26.4 Å², each plane has 2 of the film's cations, and the electrodes are strained onto it. The alloy is one ordered arrangement, with the same composition in every layer, so its gap can differ from a random alloy's. Unless a change is named, the film starts stoichiometric, with each face ending in half of a plane of O, one for each outermost cation. Polarisation is counted from the cubic fluorite's, with every O kept between its two planes of cations.", "method": "Plane-wave PAW DFT in VASP 6.6.1 at 520 eV, with 6 irreducible k-points, Gaussian smearing of 0.15 eV and no spin. For each face the learned potential PET-MAD proposed structures, from a basin-hopping search of the registry and the outermost atoms' places, at one orientation of the electrode. Where it found several low ones, they were ranked by three DFT steps each, in a film of 6 cation planes whose middle was held as in the bulk. The whole stack's atoms and its third cell vector were then relaxed in r²SCAN+rVV10, with PET-MAD proposing the steps. Every other method is a single point on that structure. A barrier is the distance from the Fermi level to the film's band edge, extrapolated to its outermost cations along the straight line of the electrostatic potential at its middle's atoms, whose slope is the field. In a polar (001) fluorite that line is fitted with a tail from each face, which falls to 31% a plane, so its field is the one that the middle would have without the faces' distortions. r²SCAN+rVV10's edges are those of a crystal that repeats the film's middle, on a Γ-centred mesh and without spin–orbit coupling. Each other method's edges are those, moved by its difference from r²SCAN+rVV10 in the bulk. r²SCAN+rVV10, PBEsol, LDA and RPBE, whose gaps are too small, are each self-consistent in the whole stack, as is TASK, whose gap is wider. The values with HSE06's edges keep r²SCAN+rVV10's potential and Fermi level in the stack. Here HSE06 is also self-consistent in the whole stack, electrode included, on a coarser mesh of 2 irreducible k-points. Its difference from r²SCAN+rVV10 on that mesh is added to r²SCAN+rVV10's values on the usual one. A hybrid isn't reliable in metals, so neither HSE06 value is a reference for the other. As a second code, Quantum ESPRESSO 7.5 repeats PBEsol on the same structure and k-points, with PseudoDojo's norm-conserving pseudopotentials at 84 Ry.", "known_errors": "These ideal interfaces miss our marks against measured ones, which are rough, oxidised and full of defects. Our 52 barriers with HSE06's edges are a mean of 0.6 eV (28%) off, counting three that we couldn't calculate as wholly wrong, and their changes between electrodes 0.47 eV (94%), with 71% of signs right. In GaN the Fermi level always came out too near the valence band, by up to 1.2 eV. In our own tests, HSE06 in the whole stack differed from its edges alone by a mean of 0.15 eV, and by up to 0.7 (25%). An electrode twice as thick moved two stacks' barriers by up to 0.07 eV (3%), and Quantum ESPRESSO matched VASP's PBEsol barriers to a mean of 0.01 eV (under 1%). Faces of nearly the same energy can have very different barriers, and the search can miss a lower one. Between HfO₂, Hf₀.₅Zr₀.₅O₂ and ZrO₂ on one electrode, beyond the usual shift between those films, 30% of the barriers differed by over 0.25 eV (14% of their mean), and the worst by 2.5 eV, which can reverse the change on switching. So such a difference may come from the face that was found, and not from the film or electrode.", "doubts": ["The electrode is strained by up to 5.5%."], "the_film's_bulk": {"lattice": "stress-free", "atoms_in_its_cell": 12, "that_cell's_r²SCAN+rVV10_edges_A": [5.245, 5.035, 5.057], "angles_deg": [90.0, 90.0, 90.0], "gaps_eV": {"r²SCAN+rVV10": 4.59, "PBEsol": 4.03, "LDA": 3.97, "RPBE": 4.14, "TASK": 5.33, "HSE06": 5.75}, "the_polar_phase's_r²SCAN+rVV10_polarisation_across_the_film_uC_per_cm2": 54.7, "its_PBEsol_optical_permittivity": 5.22}, "the_electrodes": {"crystal": "hcp Re", "face": "Re(0001)", "r²SCAN+rVV10_bulk_a_b_c_A": [2.756, 2.756, 4.456], "principal_strains_to_fit_the_film_percent": [5.5, -4.8], "atomic_planes": 6, "atoms_in_its_first_plane": {"Re": 4}}, "outcome_polarised_upwards": "It stays polar, with 112% of the bulk's polarisation across its middle.", "barriers_at_the_bottom_and_top_eV": {"HSE06's edges on r²SCAN+rVV10's line-up": {"for_electrons": [1.97, 2.89], "for_holes": [3.82, 2.9]}, "r²SCAN+rVV10": {"for_electrons": [1.55, 2.47], "for_holes": [3.09, 2.17]}, "PBEsol": {"for_electrons": [1.31, 2.17], "for_holes": [2.76, 1.89]}, "LDA": {"for_electrons": [1.27, 2.1], "for_holes": [2.75, 1.91]}, "RPBE": {"for_electrons": [1.36, 2.25], "for_holes": [2.82, 1.94]}, "TASK": {"for_electrons": [1.85, 2.85], "for_holes": [3.52, 2.52]}, "HSE06 in the whole stack": {"for_electrons": [1.98, 3.0], "for_holes": [3.81, 2.8]}, "PBEsol in Quantum ESPRESSO": {"for_electrons": [1.32, 2.18], "for_holes": [2.75, 1.9]}}, "barriers_on_the_coarser_mesh_eV": {"r²SCAN+rVV10": {"for_electrons": [1.65, 2.48], "for_holes": [2.99, 2.15]}, "HSE06": {"for_electrons": [2.08, 3.01], "for_holes": [3.71, 2.78]}}, "run_times": ["search for an interface's structure with the learned potential PET-MAD, 2 runs (48 atoms): 254 to 312 s each on 32 vCPUs (AMD EPYC).", "first relaxation of a capacitor with the learned potential PET-MAD, 5 runs (60 to 72 atoms): 11 to 17 s each on 8 vCPUs (AMD EPYC).", "PBEsol single points of a capacitor, and of a crystal that repeats its film's middle, in Quantum ESPRESSO (72 atoms): 1,540 s on 32 vCPUs (AMD EPYC)."]}